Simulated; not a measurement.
{"formula": "Ra2InNbO6", "space_group": "Fm-3m", "property": "band gap", "method": {"name": "HSE06, without phonons or spin–orbit coupling, but for the values that name the coupling", "program": "dft"}, "notes": ["The change that spin–orbit coupling makes to the gap is from HSE06 made self-consistent with it.", "The remaining notes are on the crystal's structure and ground state.", "Nearly all the compounds of Ra from which the hull is built are copies of like elements' compounds, so a missing competing phase is likelier than usual."], "structure": {"cell": {"a": 8.398}, "sites": [["Ra", "8c", 0.25, 0.25, 0.25], ["In", "4a", 0, 0, 0], ["Nb", "4b", 0.5, 0.5, 0.5], ["O", "24e", 0.2613, 0, 0]], "relaxed_in": "r²SCAN", "starting_structure": "a guess, made by putting other elements into another crystal's structure, with its cell estimated from like compounds, by learned potentials and a fit to DFT's volumes"}, "values": {"band_gap_eV": 5.07, "gap_type": "indirect, but nearly direct", "valence_top_at": "Γ", "conduction_bottom_at": "X", "least_direct_gap_eV": 5.09, "least_direct_gap_at": "X", "band_gap_with_spin_orbit_eV": 5.07, "least_direct_gap_with_spin_orbit_eV": 5.09}, "ground_state": {"method": "r²SCAN", "program": "dft", "energy_above_hull_meV_per_atom": 0, "band_gap_eV": 4.0, "band_gap_with_spin_orbit_eV": 4.0, "magnetic_order": "none"}, "notes_on_the_results": {"on_the_method": {"known_error": "In our tests on 35 oxides of early transition metals to which it gave over 4 eV, HSE06's gap was always wider than the measured one, mostly an edge of absorption, by 1.0 eV on average."}}, "run_times": {"this_property": ["HSE06 single point (10 atoms, 4×4×4 k-mesh): 11 s on 16 vCPUs (Intel Xeon).", "HSE06 single point with band energies (10 atoms, 3×3×3 k-mesh, bands at 1 k-point): 9 s on 16 vCPUs (Intel Xeon).", "HSE06+SOC single point with band energies (10 atoms, 3×3×3 k-mesh, bands at 1 k-point): 66 s on 32 vCPUs (AMD EPYC).", "Together these used 41 vCPU-minutes."]}}